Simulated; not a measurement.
{"title": "Ordered monolayers of R–SO₃H (R = butyl) on bare rutile SnO₂(110)", "method": "Plane-wave PAW DFT in VASP 6.6.1, at 0 K with no vibrations. rev-vdW-DF2 relaxed the structures, and r²SCAN+rVV10, optB88-vdW and BEEF-vdW are single points on those. The three vdW-DFs use VASP's recommended PAW datasets at 500 eV, and r²SCAN+rVV10 harder ones at 600 eV. The single points have real-space projectors, a dipole correction and on a metal a finer mesh of k-points than the relaxations. Smearing is Gaussian, of 0.15 eV on a metal and otherwise 0.03, and energies are extrapolated to none. At each density, rigid molecules with extended chains were packed from random starts, the learned potential PET-MAD-S with D3 relaxed and varied the best of those, and DFT relaxed the lowest few. The free molecule is the lowest of up to four conformers, with its chain extended. A second search on the potential began from the lowest arrangements of the heads and their protons that it had found with ethyl tails.", "known_errors": "This kind of calculation missed our marks against measured monolayers, each of which was compared at its measured density, or else at the one with the lowest energy per molecule. For 33 layers the change of work function was off by 0.5 to 0.6 eV (69 to 87%, by the functional), mostly too negative, which is about as poor as guessing one value. Only 8 of those were measured from a clean face, and there rev-vdW-DF2 was off by 0.4 eV (56%). The tilts of 22 were off by 23° (109%), mostly too large. The thicknesses of 13 were off by 18%, and the densities of 18 by 19%, both mostly too small. The energies are unchecked. A second, harder search of 55 random layers found a packing over 0.1 eV lower for 3 of them, by up to 0.3 eV (16%). It moved their changes of work function, which depend strongly on the packing, by about 0.14 eV (12%) on average, and by up to 1.6 eV. Finer k-points moved 16 layers' energies by at most 0.02 eV (0.3% on average). The layer is a perfect crystal with at most three molecules in its cell, on a flat face. So small a cell can space the heads unevenly, which overstates a layer's crowding. A real layer has disordered chains, domains and pinholes, and may rebuild the face, as thiolates do on Cu, Ag and Au by binding adatoms. The search started from the stated form of the head, with acidic protons free to move, so another form may be lower. No barrier to forming the layer, or to its falling apart, was calculated. The energies leave out the entropy that a gas loses on binding, and any solvent, so they don't by themselves say which density forms. ", "face": {"name": "bare rutile SnO₂(110)", "made": "The slab was cut from the bulk crystal, with 4 trilayers, of which the lowest 2 are held. Its back is bare and relaxed. It keeps the lattice constants of r²SCAN+rVV10, and was relaxed again in each layer's own cell.", "caveat": "Binding on this face changes with the number of layers. On the bare slab, split water is bound about 0.1 eV (6%) more weakly than with five or six."}, "molecule": {"formula": "C₄H₁₀O₃S", "smiles": "OS(=O)(=O)CCCC", "R": "butyl"}, "equation": "R–SO₃H → RSO₃* + H*", "notation": "* marks what is on the face, and a negative energy is downhill from the clean face and the gas. The H* is on one of the face's anions. A tilt is from the face's normal, and the thickness runs from the clean face's highest atom to each molecule's highest, both other than H, and is averaged over the cell's molecules. The change of work function is that of the vacuum level over the face, against that under the slab. It leaves out band bending.", "layers": [{"molecules_per_nm²": 4.66, "area_per_molecule_Å²": 21.5, "molecules_in_the_cell": 2, "k_points": "3×3", "energy_of_the_equation_per_molecule_eV": {"rev-vdW-DF2": -2.33, "r²SCAN+rVV10": -2.64, "optB88-vdW": -2.59, "BEEF-vdW": -1.88}, "energy_per_area_in_rev-vdW-DF2_eV_per_nm²": -10.9, "change_of_work_function_eV": {"rev-vdW-DF2": -0.65, "r²SCAN+rVV10": -0.64, "optB88-vdW": -0.64, "BEEF-vdW": -0.54}, "tilt_of_each_tail_degrees": [30, 20], "thickness_Å": 6.8, "gauche_bonds_within_the_cell's_tails": 0, "each_molecule's_bonds_to_the_face_Å": ["none", "O–Sn 2.13, O–Sn 2.17"], "packings_relaxed_with_the_potential": 479, "DFT's_other_packings_above_it_eV_per_molecule": [0.01, 0.2], "notes_on_the_results": {"doubts": ["Not every molecule has a bond to the face, going by distances."]}}, {"molecules_per_nm²": 3.11, "area_per_molecule_Å²": 32.2, "molecules_in_the_cell": 2, "k_points": "2×3", "energy_of_the_equation_per_molecule_eV": {"rev-vdW-DF2": -2.88, "r²SCAN+rVV10": -3.28, "optB88-vdW": -3.15, "BEEF-vdW": -2.48}, "energy_per_area_in_rev-vdW-DF2_eV_per_nm²": -8.9, "change_of_work_function_eV": {"rev-vdW-DF2": -1.47, "r²SCAN+rVV10": -1.5, "optB88-vdW": -1.47, "BEEF-vdW": -1.4}, "tilt_of_each_tail_degrees": [61, 65], "thickness_Å": 4.5, "gauche_bonds_within_the_cell's_tails": 0, "each_molecule's_bonds_to_the_face_Å": ["O–Sn 2.12", "O–Sn 2.14, O–Sn 2.26"], "packings_relaxed_with_the_potential": 476, "DFT's_other_packings_above_it_eV_per_molecule": [0.0, 0.03, 0.05]}, {"molecules_per_nm²": 2.33, "area_per_molecule_Å²": 42.9, "molecules_in_the_cell": 1, "k_points": "3×3", "energy_of_the_equation_per_molecule_eV": {"rev-vdW-DF2": -3.23, "r²SCAN+rVV10": -3.74, "optB88-vdW": -3.52, "BEEF-vdW": -2.76}, "energy_per_area_in_rev-vdW-DF2_eV_per_nm²": -7.5, "change_of_work_function_eV": {"rev-vdW-DF2": -1.96, "r²SCAN+rVV10": -2.01, "optB88-vdW": -1.97, "BEEF-vdW": -1.91}, "tilt_of_each_tail_degrees": [89], "thickness_Å": 3.0, "gauche_bonds_within_the_cell's_tails": 0, "each_molecule's_bonds_to_the_face_Å": ["O–Sn 2.22, O–Sn 2.22"], "packings_relaxed_with_the_potential": 231, "DFT's_other_packings_above_it_eV_per_molecule": [0.03, 0.08]}], "between_the_densities": {"molecules_per_nm²_with_the_lowest_energy_per_molecule": {"rev-vdW-DF2": 2.33, "r²SCAN+rVV10": 2.33, "optB88-vdW": 2.33, "BEEF-vdW": 2.33}, "one_density_is_within_0.05_eV_of_the_lowest_in_every_method": true, "energy_of_each_added_molecule_eV": {"from 2.33 to 3.11 per nm²": {"rev-vdW-DF2": -1.8, "r²SCAN+rVV10": -1.9, "optB88-vdW": -2.1, "BEEF-vdW": -1.6}, "from 3.11 to 4.66 per nm²": {"rev-vdW-DF2": -1.2, "r²SCAN+rVV10": -1.4, "optB88-vdW": -1.5, "BEEF-vdW": -0.7}}, "note": "An added molecule's energy is a small difference between two layers, which magnifies their errors several times."}, "structure_of_one_layer": {"molecules_per_nm²": 3.11, "cell_Å": [[-9.087, 1.833, 0.0], [1.224, -7.332, 0.0], [0.0, 0.0, 42.0]], "atoms_Å": ["O -4.55 0.92 1.00 held", "Sn -2.62 -1.83 2.57 held", "Sn -2.01 -5.50 2.16 held", "O -2.03 0.10 2.29 held", "O -3.22 -3.77 2.29 held", "O -4.55 0.92 3.62 held", "O -2.62 -1.83 4.56 held", "Sn -4.55 0.92 5.63 held", "Sn -3.93 -2.75 5.90 held", "O -2.76 -4.42 5.74 held", "O -1.26 -6.58 5.75 held", "O -2.62 -1.83 7.17 held", "O -4.54 0.90 7.77", "Sn -2.62 -1.84 9.26", "Sn -2.01 -5.51 9.09", "O -2.06 0.14 9.20", "O -3.19 -3.82 9.20", "O -4.56 0.92 10.47", "O 0.06 -0.06 11.26", "Sn -4.51 0.88 12.55", "Sn -3.91 -2.79 12.63", "O -2.72 -4.46 12.68", "O -1.25 -6.58 12.45", "O -2.64 -1.81 13.98", "O -0.70 -4.58 1.00 held", "Sn -0.00 -0.00 2.57 held", "Sn 0.61 -3.67 2.16 held", "O -7.27 -3.56 2.29 held", "O -0.60 -1.94 2.29 held", "O -0.70 -4.58 3.62 held", "O -0.00 0.00 4.56 held", "Sn -0.70 -4.58 5.63 held", "Sn -1.31 -0.92 5.90 held", "O -0.14 -2.59 5.74 held", "O -7.72 -2.91 5.75 held", "O -0.00 -0.00 7.17 held", "O -0.69 -4.60 7.77", "Sn 0.01 -0.01 9.24", "Sn 0.62 -3.67 9.09", "O -7.29 -3.51 9.19", "O -0.57 -1.99 9.16", "O -0.72 -4.57 10.41", "O -5.21 -3.75 11.34", "Sn -0.66 -4.63 12.46", "Sn -1.25 -0.90 12.66", "O -0.14 -2.63 12.53", "O -7.69 -2.91 12.41", "O -0.01 0.02 13.93", "O -7.17 -0.92 1.00 held", "Sn -5.24 -3.67 2.57 held", "Sn -5.86 -0.00 2.16 held", "O -4.65 -1.73 2.29 held", "O -5.84 -5.60 2.29 held", "O -7.17 -0.92 3.62 held", "O -5.24 -3.67 4.56 held", "Sn -7.17 -0.92 5.63 held", "Sn -6.56 -4.58 5.90 held", "O -6.61 1.08 5.74 held", "O -5.10 -1.08 5.75 held", "O -5.24 -3.67 7.17 held", "O -7.15 -0.92 7.77", "Sn -5.24 -3.68 9.26", "Sn -5.85 -0.00 9.10", "O -4.68 -1.69 9.23", "O -5.80 -5.65 9.15", "O -7.17 -0.89 10.45", "O -2.61 -1.84 11.34", "Sn -7.17 -0.93 12.53", "Sn -6.58 -4.63 12.68", "O -6.56 1.02 12.72", "O -5.11 -1.11 12.65", "O -5.27 -3.62 13.99", "O -4.79 -5.41 15.76", "S -3.48 -6.06 15.97", "O -2.51 -5.27 16.69", "O -2.91 -6.54 14.64", "C -3.77 -7.59 16.86", "C -2.47 -8.17 17.41", "C -2.66 -9.57 17.99", "C -1.42 -10.04 18.75", "H -4.27 -8.26 16.14", "H -4.48 -7.33 17.67", "H -1.70 -8.20 16.61", "H -2.08 -7.49 18.18", "H -2.89 -10.28 17.18", "H -3.54 -9.57 18.67", "H -0.54 -9.99 18.10", "H -1.53 -11.08 19.09", "H -1.23 -9.40 19.63", "O 1.58 -3.09 14.74", "S 0.28 -3.50 15.38", "O -0.40 -4.60 14.59", "O -0.62 -2.39 15.65", "C 0.65 -4.27 16.93", "C 1.46 -5.56 16.88", "C 1.34 -6.28 18.23", "C 2.16 -7.57 18.28", "H -0.36 -4.46 17.33", "H 1.12 -3.48 17.53", "H 1.09 -6.21 16.07", "H 2.52 -5.34 16.65", "H 0.28 -6.50 18.41", "H 1.66 -5.60 19.04", "H 1.89 -8.23 17.44", "H 1.98 -8.11 19.23", "H 3.24 -7.35 18.21", "H -4.98 -4.26 14.73", "H -2.12 -2.24 14.72"]}, "run_times": ["rev-vdW-DF2 relaxation of a molecule in VASP, with the learned potential PET-MAD-S choosing the steps, 3 runs (18 atoms): 219 to 421 s each on 32 vCPUs (AMD EPYC, Intel Xeon).", "single points of a molecule in VASP, in rev-vdW-DF2, optB88-vdW, BEEF-vdW (18 atoms): 311 s on 32 vCPUs (AMD EPYC).", "single points of a molecule in VASP, in r²SCAN+rVV10 (18 atoms): 372 s on 32 vCPUs (AMD EPYC).", "search over packings with the learned potential PET-MAD-S and D3, 12 runs (72 to 108 atoms): 572 to 1,416 s each on 32 vCPUs (AMD EPYC, Intel Xeon).", "rev-vdW-DF2 relaxation in VASP, with the learned potential PET-MAD-S choosing the steps, 13 runs (66 to 108 atoms): 448 to 2,445 s each on 32 vCPUs (AMD EPYC, Intel Xeon).", "rev-vdW-DF2 relaxation in VASP, with the learned potential PET-MAD-S choosing the steps, 4 runs (48 atoms): 527 to 831 s each on 16 vCPUs (AMD EPYC, Intel Xeon).", "single points in VASP, in rev-vdW-DF2, optB88-vdW, BEEF-vdW, 4 runs (66 to 108 atoms): 690 to 1,364 s each on 32 vCPUs (AMD EPYC, Intel Xeon).", "single points in VASP, in r²SCAN+rVV10, 5 runs (48 to 108 atoms): 1,018 to 3,413 s each on 32 vCPUs (AMD EPYC, Intel Xeon).", "single points in VASP, in rev-vdW-DF2, with spin, 3 runs (66 to 108 atoms): 622 to 895 s each on 32 vCPUs (AMD EPYC).", "single points in VASP, in rev-vdW-DF2, optB88-vdW, BEEF-vdW (48 atoms): 855 s on 16 vCPUs (Intel Xeon).", "search over packings with the learned potential PET-MAD-S and D3, 6 runs (60 to 66 atoms): 226 to 521 s each on 16 vCPUs (AMD EPYC, Intel Xeon)."]}